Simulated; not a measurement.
{"title": "Ordered monolayers of R–NH₂ (R = 1H,1H,2H,2H-perfluorodecyl) on bare TiC(100)", "method": "Plane-wave PAW DFT in VASP 6.6.1, at 0 K with no vibrations. rev-vdW-DF2 relaxed the structures, and r²SCAN+rVV10, optB88-vdW and BEEF-vdW are single points on those. The three vdW-DFs use VASP's recommended PAW datasets at 500 eV, and r²SCAN+rVV10 harder ones at 600 eV. The single points have real-space projectors, a dipole correction and on a metal a finer mesh of k-points than the relaxations. Smearing is Gaussian, of 0.15 eV on a metal and otherwise 0.03, and energies are extrapolated to none. At each density, rigid molecules with extended chains were packed from random starts, the learned potential PET-MAD-S with D3 relaxed and varied the best of those, and DFT relaxed the lowest few. The free molecule is the lowest of up to four conformers, with its chain extended.", "known_errors": "This kind of calculation missed our marks against measured monolayers, each of which was compared at its measured density, or else at the one with the lowest energy per molecule. For 33 layers the change of work function was off by 0.5 to 0.6 eV (69 to 87%, by the functional), mostly too negative, which is about as poor as guessing one value. Only 8 of those were measured from a clean face, and there rev-vdW-DF2 was off by 0.4 eV (56%). The tilts of 22 were off by 23° (109%), mostly too large. The thicknesses of 13 were off by 18%, and the densities of 18 by 19%, both mostly too small. The energies are unchecked. A second, harder search of 55 random layers found a packing over 0.1 eV lower for 3 of them, by up to 0.3 eV (16%). It moved their changes of work function, which depend strongly on the packing, by about 0.14 eV (12%) on average, and by up to 1.6 eV. Finer k-points moved 16 layers' energies by at most 0.02 eV (0.3% on average). The layer is a perfect crystal with at most three molecules in its cell, on a flat face. So small a cell can space the heads unevenly, which overstates a layer's crowding. A real layer has disordered chains, domains and pinholes, and may rebuild the face, as thiolates do on Cu, Ag and Au by binding adatoms. The search started from the stated form of the head, with acidic protons free to move, so another form may be lower. No barrier to forming the layer, or to its falling apart, was calculated. The energies leave out the entropy that a gas loses on binding, and any solvent, so they don't by themselves say which density forms. ", "face": {"name": "bare TiC(100)", "made": "The slab was cut from the bulk crystal, with 4 atomic layers. The lowest 2 are held at the bulk's places. It keeps the lattice constants of r²SCAN+rVV10, and was relaxed again in each layer's own cell.", "known_error": "This slab is thin: with four more planes, two layers' changes of work function moved by 0.10 and 0.06 eV (5 and 19%), and the energy moved by at most 0.05 eV (4%)."}, "molecule": {"formula": "C₁₀H₆F₁₇N", "smiles": "NCCC(F)(F)C(F)(F)C(F)(F)C(F)(F)C(F)(F)C(F)(F)C(F)(F)C(F)(F)F", "R": "1H,1H,2H,2H-perfluorodecyl"}, "equation": "R–NH₂ → RNH₂*", "notation": "* marks what is on the face, and a negative energy is downhill from the clean face and the gas. A tilt is from the face's normal, and the thickness runs from the clean face's highest atom to each molecule's highest, both other than H, and is averaged over the cell's molecules. The change of work function is that of the vacuum level over the face, against that under the slab.", "layers": [{"molecules_per_nm²": 3.57, "area_per_molecule_Å²": 28.0, "molecules_in_the_cell": 2, "k_points": "7×5", "energy_of_the_equation_per_molecule_eV": {"rev-vdW-DF2": -1.57, "r²SCAN+rVV10": -1.81, "optB88-vdW": -2.09, "BEEF-vdW": -1.5}, "energy_per_area_in_rev-vdW-DF2_eV_per_nm²": -5.6, "change_of_work_function_eV": {"rev-vdW-DF2": -1.3, "r²SCAN+rVV10": -1.33, "optB88-vdW": -1.3, "BEEF-vdW": -1.23}, "work_function_of_the_clean_slab_eV": {"rev-vdW-DF2": 4.68, "r²SCAN+rVV10": 4.53, "optB88-vdW": 4.68, "BEEF-vdW": 4.63}, "tilt_of_each_tail_degrees": [24, 26], "thickness_Å": 14.3, "gauche_bonds_within_the_cell's_tails": 1, "each_molecule's_bonds_to_the_face_Å": ["N–Ti 2.35", "N–Ti 2.33"], "packings_relaxed_with_the_potential": 78, "DFT's_other_packings_above_it_eV_per_molecule": [0.01, 0.13]}, {"molecules_per_nm²": 3.06, "area_per_molecule_Å²": 32.7, "molecules_in_the_cell": 2, "k_points": "4×6", "energy_of_the_equation_per_molecule_eV": {"rev-vdW-DF2": -1.59, "r²SCAN+rVV10": -1.82, "optB88-vdW": -2.07, "BEEF-vdW": -1.46}, "energy_per_area_in_rev-vdW-DF2_eV_per_nm²": -4.9, "change_of_work_function_eV": {"rev-vdW-DF2": -0.64, "r²SCAN+rVV10": -0.65, "optB88-vdW": -0.63, "BEEF-vdW": -0.58}, "work_function_of_the_clean_slab_eV": {"rev-vdW-DF2": 4.69, "r²SCAN+rVV10": 4.55, "optB88-vdW": 4.7, "BEEF-vdW": 4.65}, "tilt_of_each_tail_degrees": [32, 37], "thickness_Å": 13.1, "gauche_bonds_within_the_cell's_tails": 2, "each_molecule's_bonds_to_the_face_Å": ["N–Ti 2.36", "N–Ti 2.34"], "packings_relaxed_with_the_potential": 80, "DFT's_other_packings_above_it_eV_per_molecule": [0.04, 0.05]}, {"molecules_per_nm²": 2.68, "area_per_molecule_Å²": 37.3, "molecules_in_the_cell": 1, "k_points": "7×7", "energy_of_the_equation_per_molecule_eV": {"rev-vdW-DF2": -1.62, "r²SCAN+rVV10": -1.82, "optB88-vdW": -2.11, "BEEF-vdW": -1.57}, "energy_per_area_in_rev-vdW-DF2_eV_per_nm²": -4.3, "change_of_work_function_eV": {"rev-vdW-DF2": -0.47, "r²SCAN+rVV10": -0.48, "optB88-vdW": -0.46, "BEEF-vdW": -0.42}, "work_function_of_the_clean_slab_eV": {"rev-vdW-DF2": 4.7, "r²SCAN+rVV10": 4.54, "optB88-vdW": 4.69, "BEEF-vdW": 4.64}, "tilt_of_each_tail_degrees": [49], "thickness_Å": 11.7, "gauche_bonds_within_the_cell's_tails": 0, "each_molecule's_bonds_to_the_face_Å": ["N–Ti 2.31"], "packings_relaxed_with_the_potential": 76, "DFT's_other_packings_above_it_eV_per_molecule": [0.07, 0.07]}], "between_the_densities": {"molecules_per_nm²_with_the_lowest_energy_per_molecule": {"rev-vdW-DF2": 2.68, "r²SCAN+rVV10": 2.68, "optB88-vdW": 2.68, "BEEF-vdW": 2.68}, "one_density_is_within_0.05_eV_of_the_lowest_in_every_method": true, "energy_of_each_added_molecule_eV": {"from 2.68 to 3.06 per nm²": {"rev-vdW-DF2": -1.4, "r²SCAN+rVV10": -1.8, "optB88-vdW": -1.8, "BEEF-vdW": -0.7}, "from 3.06 to 3.57 per nm²": {"rev-vdW-DF2": -1.4, "r²SCAN+rVV10": -1.8, "optB88-vdW": -2.2, "BEEF-vdW": -1.7}}, "note": "An added molecule's energy is a small difference between two layers, which magnifies their errors several times."}, "structure_of_one_layer": {"molecules_per_nm²": 3.06, "cell_Å": [[-5.932, 7.626, 0.0], [-5.931, -3.389, 0.0], [0.0, 0.0, 42.0]], "atoms_Å": ["Ti -6.36 -1.27 1.00 held", "C -4.24 -0.85 1.00 held", "Ti -4.24 -0.85 3.16 held", "C -2.12 -0.42 3.16 held", "Ti -2.12 -0.42 5.31", "C -0.00 -0.00 5.31", "Ti 0.01 0.00 7.38", "C -2.97 3.83 7.51", "Ti -4.66 1.27 1.00 held", "C -2.54 1.69 1.00 held", "Ti -2.54 1.69 3.16 held", "C -6.36 -1.27 3.16 held", "Ti -6.37 -1.27 5.30", "C -4.23 -0.85 5.31", "Ti -4.25 -0.85 7.37", "C -7.20 2.96 7.51", "Ti -9.74 4.66 1.00 held", "C -7.63 5.08 1.00 held", "Ti -7.63 5.08 3.16 held", "C -5.51 5.51 3.16 held", "Ti -5.52 5.51 5.29", "C -9.32 2.54 5.31", "Ti -9.33 2.53 7.37", "C -6.34 -1.27 7.51", "Ti -2.12 -0.42 1.00 held", "C 0.00 0.00 1.00 held", "Ti 0.00 0.00 3.16 held", "C -9.74 4.66 3.16 held", "Ti -9.73 4.66 5.30", "C -7.63 5.08 5.32", "Ti -7.62 5.08 7.50", "C -4.68 1.27 7.51", "Ti -7.20 2.97 1.00 held", "C -5.08 3.39 1.00 held", "Ti -5.08 3.39 3.16 held", "C -2.97 3.81 3.16 held", "Ti -2.96 3.80 5.30", "C -6.78 0.85 5.31", "Ti -6.78 0.86 7.37", "C -9.77 4.66 7.50", "Ti -5.51 5.51 1.00 held", "C -9.32 2.54 1.00 held", "Ti -9.32 2.54 3.16 held", "C -7.20 2.97 3.16 held", "Ti -7.21 2.98 5.30", "C -5.08 3.39 5.31", "Ti -5.09 3.39 7.37", "C -2.12 -0.42 7.53", "Ti -2.97 3.81 1.00 held", "C -6.78 0.85 1.00 held", "Ti -6.78 0.85 3.16 held", "C -4.66 1.27 3.16 held", "Ti -4.65 1.27 5.30", "C -2.54 1.70 5.32", "Ti -2.53 1.69 7.50", "C -5.50 5.51 7.51", "N -7.94 5.02 9.84", "C -7.08 4.32 10.80", "C -5.74 5.05 10.84", "C -4.68 4.42 11.73", "F -3.42 4.65 11.17", "F -4.83 3.05 11.83", "C -4.63 5.02 13.16", "F -4.16 6.30 13.03", "F -5.90 5.08 13.65", "C -3.74 4.25 14.20", "F -4.47 3.22 14.73", "F -2.65 3.74 13.56", "C -3.23 5.17 15.37", "F -2.25 5.99 14.88", "F -4.28 5.93 15.80", "C -2.64 4.38 16.59", "F -1.87 3.36 16.12", "F -3.68 3.87 17.32", "C -1.76 5.28 17.53", "F -2.38 6.49 17.70", "F -0.55 5.49 16.93", "C -1.52 4.66 18.94", "F -2.65 4.81 19.69", "F -1.25 3.32 18.81", "C -0.33 5.30 19.74", "F -0.44 6.65 19.75", "F -0.36 4.84 21.01", "F 0.86 4.96 19.19", "H -8.09 6.00 10.12", "H -8.87 4.60 9.81", "H -6.93 3.29 10.42", "H -7.54 4.26 11.80", "H -5.33 5.09 9.82", "H -5.87 6.10 11.16", "N -2.70 1.85 9.83", "C -1.68 1.49 10.84", "C -0.60 2.57 10.84", "C 0.67 2.24 11.59", "F 1.74 2.90 10.97", "F 0.97 0.89 11.53", "C 0.72 2.67 13.09", "F 0.69 4.04 13.13", "F -0.41 2.19 13.70", "C 1.96 2.15 13.91", "F 1.68 0.89 14.33", "F 3.06 2.11 13.09", "C 2.33 3.02 15.16", "F 3.00 4.13 14.74", "F 1.18 3.41 15.79", "C 3.21 2.22 16.20", "F 4.12 1.47 15.51", "F 2.38 1.39 16.89", "C 4.00 3.12 17.21", "F 3.13 4.05 17.73", "F 4.99 3.77 16.53", "C 4.66 2.33 18.39", "F 3.70 1.70 19.12", "F 5.50 1.39 17.85", "C 5.49 3.19 19.39", "F 4.69 4.06 20.05", "F 6.06 2.36 20.29", "F 6.47 3.88 18.77", "H -2.96 2.84 9.93", "H -3.56 1.31 9.98", "H -1.24 0.53 10.54", "H -2.13 1.37 11.85", "H -0.29 2.72 9.79", "H -0.99 3.53 11.22"]}, "run_times": ["rev-vdW-DF2 relaxation of a molecule in VASP, with the learned potential PET-MAD-S choosing the steps, 2 runs (34 atoms): 573 to 950 s each on 32 vCPUs (AMD EPYC, Intel Xeon).", "single points of a molecule in VASP, in rev-vdW-DF2, optB88-vdW, BEEF-vdW (34 atoms): 1,063 s on 32 vCPUs (AMD EPYC).", "single points of a molecule in VASP, in r²SCAN+rVV10 (34 atoms): 461 s on 32 vCPUs (AMD EPYC).", "search over packings with the learned potential PET-MAD-S and D3, 2 runs (116 to 124 atoms): 537 to 772 s each on 32 vCPUs (AMD EPYC, Intel Xeon).", "rev-vdW-DF2 relaxation in VASP, with the learned potential PET-MAD-S choosing the steps, 11 runs (56 to 124 atoms): 1,420 to 14,191 s each on 32 vCPUs (AMD EPYC, Intel Xeon).", "rev-vdW-DF2 relaxation in VASP, with the learned potential PET-MAD-S choosing the steps, 6 runs (32 to 48 atoms): 1,473 to 2,102 s each on 16 vCPUs (AMD EPYC).", "single points in VASP, in rev-vdW-DF2, optB88-vdW, BEEF-vdW, 6 runs (56 to 124 atoms): 2,561 to 6,717 s each on 32 vCPUs (AMD EPYC).", "single points in VASP, in rev-vdW-DF2, optB88-vdW, BEEF-vdW, 4 runs (32 to 48 atoms): 2,096 to 5,733 s each on 16 vCPUs (AMD EPYC, Intel Xeon).", "single points in VASP, in r²SCAN+rVV10, 6 runs (32 to 124 atoms): 3,164 to 15,342 s each on 32 vCPUs (AMD EPYC).", "single points in VASP, in rev-vdW-DF2, with spin, 3 runs (66 to 124 atoms): 1,456 to 2,849 s each on 32 vCPUs (AMD EPYC).", "search over packings with the learned potential PET-MAD-S and D3 (66 atoms): 206 s on 16 vCPUs (Intel Xeon)."]}